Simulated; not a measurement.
{"material": "Pm-3m HoRh(100) on Cmc2₁ Ca₃Ti₂O₇(100)", "family": "metals on semiconductors and insulators", "design": {"substrate": "Ca3Ti2O7", "film": "HoRh", "fit": 1}, "method": "One abrupt interface between two stoichiometric slabs in vacuum, at 0 K, with the film strained to the substrate. Indices are on the axes of each space group's standard setting. Each crystal was relaxed beforehand in r²SCAN+rVV10 in VASP. The learned potential PET-MAD ranked its faces and endings, and with D3 chose the arrangement, and but for magnetic metals and some other magnets set the film's thinning and inner displacements and each slab's far face, which DFT holds as they are. r²SCAN+rVV10 in our DFT code (PAW, 480 eV, dipole correction) relaxed up to 6 Å on each side of the interface, and the same atoms of each slab alone, for up to three pairs of endings. The values are those of the pair with the highest work of separation less the cost of its two cuts, which is the potential's less what the bare slabs gain in DFT. Band edges are those of the unstrained bulk crystals in HSE06, plus any spin–orbit shift from r²SCAN in VASP, lined up by the atoms' potentials in each slab's middle, and followed to the interface along any field there.", "check_against_measurements": {"summary": "The barriers were compared with published measurements on 249 pairs, whatever face was measured and with a pair's two barriers related by its measured gap, and were 0.45 eV off for electrons and 0.53 for holes (root mean square), with the largest misses on wide gaps. Their differences between two substrates under one metal beat predicting none, though for electrons only narrowly without the gaps of over 5 eV, but those between two metals on one substrate didn't: they were 0.44 eV off against 0.38, though 70% of those measured at 0.2 eV or more had the right sign. The works were compared with those of 62 pairs, mostly from liquid drops on ceramics or glass and then raised by 28% (the median by which the solid metals' calculated surface energies exceed their liquids' measured surface tensions), and were 0.76 J/m² too high on average, most of all on nitrides, SiC and diamond, and their differences were worse than predicting none (1.04 against 0.54 J/m²). The dipole is unchecked. Where two metals' barriers were calculated to differ by 0.65 eV or more, the measured difference was typically a third of that, so a ranking of metals is the calculation's, and may not hold in real contacts. The 25 electron barriers that were calculated at 0.6 eV or less, with 1.5 eV or more for holes, were 0.5 eV too low on average. About a fifth of the library was added after this comparison: most of its magnets, ordered alloys and semimetals, every crystal of over 24 atoms, and those with Pr, Nd or a noble gas. Eleven electron barriers with those metals, seven of them Cr's, were then 0.77 eV off, or 0.43 without Cr on BN, which was 2.2 eV too low. Three more were stopped unfinished.", "properties": {"electron barrier": {"bar": "missed, with an error in a change of substrate of 0.63 eV, against a bar of 0.40 and 1.31 for predicting no change", "least_change_taken_as_resolved": "0.65 eV"}, "hole barrier": {"bar": "missed, with an error in a change of substrate of 0.80 eV, against a bar of 0.40 and 1.71 for predicting no change", "least_change_taken_as_resolved": "0.8 eV"}}, "failed": {"a barrier's change between two metals on one substrate": "an error of 0.44 eV, against a bar of 0.40 and 0.38 for predicting no change", "work of separation": "an error in a change of 1.04 J/m², against a bar of 0.45 and 0.54 for predicting no change"}}, "known_limit": "Against measurements of liquid metals on crystals with a gap, this method's works of separation did worse than predicting no change. They are those of ideal, clean faces, and can be many times the measured ones, above all on diamond, SiC and nitrides. Where our DFT code holds a lanthanide's 4f shell in the core, it uses pslibrary's PAW files with an added f projector. That projector was set by agreement with VASP, so a repeat in VASP isn't wholly independent. Our DFT code often warns that a k-mesh, which is shifted off Γ, lacks the crystal's symmetry. For 107 bulk crystals with that warning, the HSE06 gaps were within 0.1 eV of VASP's. Its effect on the slabs is untested.", "warnings": ["The 4f electrons of Ho are held in the core, as for a trivalent atom, by pslibrary's PAW files with an added f projector that was set by agreement with VASP.", "Nothing tests how far the two crystals would react in time, or whether this interface could be grown. Other faces, endings or oxygen contents can give very different values."], "substrate": {"formula": "Ca3Ti2O7", "space_group": "Cmc2_1", "lattice_lengths_A": [19.41, 5.4, 5.436], "face": "(100)", "cells_in_the_ending": 1, "outer_planes_before_relaxing": "Ca₂O₂, Ti₂O₂ at 1.8 Å, O₂ at 2.2 Å", "on_the_relaxed_bare_face": "each element's outermost atom lies at a depth of 0.0 Å for O, 0.2 Å for Ca and 1.9 Å for Ti", "hse06_gap_eV": 4.03, "r2scan_rvv10_gap_without_spin_orbit_coupling_eV": 2.87, "spin_orbit_coupling_included": false, "bare_ionisation_energy_eV": 5.4, "bare_electron_affinity_eV": 1.36}, "film": {"formula": "HoRh", "space_group": "Pm-3m", "lattice_lengths_A": [3.374, 3.374, 3.374], "face": "(100)", "cells_in_the_ending": 1, "outer_planes_before_relaxing": "Rh, Ho at 1.7 Å", "on_the_relaxed_bare_face": "each element's outermost atom lies at a depth of 0.0 Å for Rh and 1.2 Å for Ho", "note": "The lattice lengths are the unstrained crystal's, and the bare levels the strained film's.", "bare_work_function_eV": 4.12}, "fit": "5 cells of HoRh(100) on 2 of Ca₃Ti₂O₇(100), with [02-1] along [011], in 58.7 Å² and 136 atoms; the film is strained by +1.9% and +1.2% in the plane and −1.5% along its normal", "values": {"electron_barrier_eV": 0.84, "hole_barrier_eV": 3.19, "work_of_separation_J_per_m2": 1.49, "shortest_distance_across_A": 2.12, "interface_dipole_eV": 1.92}, "standard_errors": {}, "definitions": {"electron_barrier_eV": "The substrate's conduction edge less the Fermi level.", "hole_barrier_eV": "The Fermi level less the substrate's valence edge.", "work_of_separation_J_per_m2": "The energy to part the interface into two relaxed slabs, with the film still strained.", "shortest_distance_across_A": "The shortest distance between an atom of the substrate and one of the film.", "interface_dipole_eV": "How far joining raises the film's levels against the substrate's, from where a common vacuum level puts them."}, "search": ["the learned potential PET-MAD, with D3's dispersion, relaxed 32 placings of 2 pairs of endings, and has a work of separation of 1.49 J/m² for this one", "Ca₃Ti₂O₇ ends, before relaxing and in one cell of its face, in Ca₂O₂, Ti₂O₂ at 1.8 Å, O₂ at 2.2 Å", "HoRh ends, before relaxing and in one cell of its face, in Rh, Ho at 1.7 Å", "the potential has no spin, and was given Y in place of Ho"], "other_endings": ["in the same DFT with HoRh ending in Ho, Rh at 1.7 Å, which ranks 0.16 J/m² behind: electron barrier 0.20 eV, hole barrier 3.83 eV, dipole +1.74 eV and work of separation 1.33 J/m², with a bare work function of 3.31 eV for HoRh and Ho–O nearest across (its joined cell's furthest atom, of Ho, moved 0.75 Å; less sure, for charge in r²SCAN's own bands)"], "bonding": "shortest distance across 2.12 Å (Rh–O, the film's atom first); contacts within 1.17 times their covalent radii and 0.7 Å of both atoms' shortest: Rh–O 6.8 per nm² at 2.12–2.15 Å, Rh–Ca 1.7 per nm² at 2.72 Å, Ho–Ca 1.7 per nm² at 3.56 Å", "structure": {"cell_A": [[5.4, 5.436, 0.0], [-5.4, 5.436, 0.0], [0.0, 0.0, 44.8]], "symbols": "O O Ca Ca O O Ti Ti O O Ca Ca O O O O Ti Ti O O Ca Ca O O O O Ca Ca O O Ti Ti O O Ca Ca O O O O Ti Ti O O Ca Ca O O O O Ca Ca O O Ti Ti O O Ca Ca O O O O Ti Ti O O Ca Ca O O O O Ca Ca O O Ti Ti O O Ca Ca O O O O Ti Ti O O Ca Ca O O Ho Rh Ho Rh Ho Rh Ho Rh Ho Rh Ho Rh Ho Rh Ho Rh Ho Rh Ho Rh Ho Rh Ho Rh Ho Rh Ho Rh Ho Rh Ho Rh Ho Rh Ho Rh Ho Rh Ho Rh", "substrate_atoms": 96, "positions_from_the_learned_potential_A": [[1.7, 2.78, 6.99], [-1.69, 5.5, 6.99], [-3.94, 5.89, 7.2], [-1.45, 8.62, 7.2], [0.25, 4.52, 8.61], [-0.25, 7.24, 8.61], [1.35, 2.98, 8.84], [-1.35, 5.7, 8.85], [-2.94, 6.73, 9.15], [2.95, 4.01, 9.15], [-1.36, 8.17, 10.81], [-4.04, 5.44, 10.81], [-0.97, 5.73, 10.79], [0.97, 3.01, 10.79], [2.91, 4.06, 12.42], [-2.91, 6.78, 12.42], [-1.35, 5.66, 12.71], [1.35, 2.95, 12.71], [-0.21, 7.2, 12.95], [0.21, 4.49, 12.95], [-1.39, 8.56, 14.42], [-4.01, 5.84, 14.42], [-1.69, 5.54, 14.62], [1.69, 2.82, 14.62], [-1.01, 8.26, 16.65], [-4.39, 5.54, 16.65], [-1.31, 5.84, 16.85], [1.31, 3.12, 16.85], [2.91, 4.49, 18.32], [-2.91, 7.2, 18.32], [-1.35, 8.38, 18.56], [-4.05, 5.66, 18.56], [-0.21, 6.78, 18.85], [0.21, 4.06, 18.85], [1.33, 2.72, 20.48], [-1.4, 5.49, 20.45], [-3.74, 5.73, 20.5], [-1.73, 8.4, 20.49], [0.25, 4.06, 22.15], [-0.21, 6.71, 22.09], [-4.07, 5.66, 22.46], [-1.34, 8.36, 22.44], [-2.97, 7.2, 22.67], [2.97, 4.47, 22.67], [1.31, 3.21, 24.08], [-1.2, 5.69, 24.09], [-4.52, 5.45, 24.3], [-0.98, 8.06, 24.29], [1.7, 8.22, 6.99], [3.7, 5.5, 6.99], [1.46, 5.89, 7.2], [-1.45, 3.18, 7.2], [0.25, 9.96, 8.61], [-0.25, 1.8, 8.61], [1.35, 8.41, 8.84], [4.05, 5.7, 8.85], [2.46, 6.73, 9.15], [-2.45, 4.01, 9.15], [-1.36, 2.73, 10.81], [1.36, 5.44, 10.81], [4.43, 5.73, 10.79], [0.97, 8.44, 10.79], [-2.49, 4.06, 12.42], [2.49, 6.78, 12.42], [4.05, 5.66, 12.71], [1.35, 8.38, 12.71], [-0.21, 1.77, 12.95], [0.21, 9.92, 12.95], [-1.39, 3.12, 14.42], [1.39, 5.84, 14.42], [3.71, 5.54, 14.62], [1.69, 8.26, 14.62], [-1.01, 2.82, 16.65], [1.01, 5.54, 16.65], [4.09, 5.84, 16.85], [1.31, 8.56, 16.85], [-2.49, 4.49, 18.32], [2.49, 7.2, 18.32], [-1.35, 2.95, 18.56], [1.35, 5.66, 18.56], [-0.21, 1.34, 18.85], [0.21, 9.5, 18.85], [1.33, 8.17, 20.46], [4.13, 5.4, 20.49], [1.8, 5.73, 20.48], [-1.73, 3.06, 20.48], [0.22, 9.43, 22.12], [-0.26, 1.35, 22.17], [1.38, 5.68, 22.35], [-1.37, 2.97, 22.37], [2.49, 7.25, 22.61], [-2.51, 4.53, 22.61], [1.3, 8.51, 24.12], [4.01, 5.97, 24.13], [1.19, 5.61, 24.29], [-1.09, 3.02, 24.3], [1.32, 8.27, 37.81], [2.39, 6.1, 36.26], [1.32, 8.28, 34.49], [2.39, 6.1, 32.8], [1.31, 8.27, 31.14], [2.34, 6.1, 29.5], [1.33, 8.27, 27.73], [1.99, 5.98, 26.26], [-0.84, 1.75, 37.81], [0.23, 10.45, 36.26], [-0.84, 1.75, 34.49], [0.23, 10.45, 32.8], [-0.85, 1.75, 31.14], [0.27, 10.43, 29.49], [-0.89, 1.65, 27.79], [-4.92, 5.13, 26.36], [0.24, 5.01, 37.81], [1.31, 2.84, 36.26], [0.24, 5.01, 34.49], [1.31, 2.84, 32.8], [0.23, 5.01, 31.14], [1.32, 2.83, 29.59], [0.14, 5.02, 27.77], [1.3, 2.78, 26.78], [3.48, 3.92, 37.81], [-0.85, 7.18, 36.26], [3.48, 3.93, 34.49], [-0.85, 7.19, 32.8], [3.47, 3.93, 31.14], [-0.85, 7.23, 29.49], [3.48, 4.02, 27.73], [-0.92, 7.5, 26.35], [-3.0, 6.1, 37.81], [-1.93, 3.92, 36.26], [-3.0, 6.1, 34.49], [-1.93, 3.93, 32.8], [-3.01, 6.1, 31.14], [-1.94, 3.89, 29.5], [-2.91, 6.05, 27.75], [-1.72, 3.59, 26.28]], "relaxed_positions_A": [[1.7, 2.78, 6.99], [-1.69, 5.5, 6.99], [-3.94, 5.89, 7.2], [-1.45, 8.62, 7.2], [0.25, 4.52, 8.61], [-0.25, 7.24, 8.61], [1.35, 2.98, 8.84], [-1.35, 5.7, 8.85], [-2.94, 6.73, 9.15], [2.95, 4.01, 9.15], [-1.36, 8.17, 10.81], [-4.04, 5.44, 10.81], [-0.97, 5.73, 10.79], [0.97, 3.01, 10.79], [2.91, 4.06, 12.42], [-2.91, 6.78, 12.42], [-1.35, 5.66, 12.71], [1.35, 2.95, 12.71], [-0.21, 7.2, 12.95], [0.21, 4.49, 12.95], [-1.39, 8.56, 14.42], [-4.01, 5.84, 14.42], [-1.69, 5.54, 14.62], [1.69, 2.82, 14.62], [-1.01, 8.26, 16.65], [-4.39, 5.54, 16.65], [-1.31, 5.84, 16.85], [1.31, 3.12, 16.85], [2.91, 4.49, 18.32], [-2.91, 7.2, 18.32], [-1.35, 8.38, 18.56], [-4.05, 5.66, 18.56], [-0.21, 6.78, 18.85], [0.21, 4.06, 18.85], [1.33, 2.71, 20.49], [-1.4, 5.5, 20.46], [-3.74, 5.73, 20.49], [-1.74, 8.39, 20.49], [0.25, 4.07, 22.16], [-0.2, 6.72, 22.08], [-4.07, 5.66, 22.48], [-1.34, 8.34, 22.45], [-2.97, 7.21, 22.68], [2.98, 4.48, 22.67], [1.32, 3.21, 24.1], [-1.17, 5.68, 24.08], [-4.56, 5.43, 24.31], [-0.97, 8.03, 24.29], [1.7, 8.22, 6.99], [3.7, 5.5, 6.99], [1.46, 5.89, 7.2], [-1.45, 3.18, 7.2], [0.25, 9.96, 8.61], [-0.25, 1.8, 8.61], [1.35, 8.41, 8.84], [4.05, 5.7, 8.85], [2.46, 6.73, 9.15], [-2.45, 4.01, 9.15], [-1.36, 2.73, 10.81], [1.36, 5.44, 10.81], [4.43, 5.73, 10.79], [0.97, 8.44, 10.79], [-2.49, 4.06, 12.42], [2.49, 6.78, 12.42], [4.05, 5.66, 12.71], [1.35, 8.38, 12.71], [-0.21, 1.77, 12.95], [0.21, 9.92, 12.95], [-1.39, 3.12, 14.42], [1.39, 5.84, 14.42], [3.71, 5.54, 14.62], [1.69, 8.26, 14.62], [-1.01, 2.82, 16.65], [1.01, 5.54, 16.65], [4.09, 5.84, 16.85], [1.31, 8.56, 16.85], [-2.49, 4.49, 18.32], [2.49, 7.2, 18.32], [-1.35, 2.95, 18.56], [1.35, 5.66, 18.56], [-0.21, 1.34, 18.85], [0.21, 9.5, 18.85], [1.33, 8.17, 20.48], [4.14, 5.38, 20.51], [1.81, 5.72, 20.48], [-1.72, 3.07, 20.48], [0.22, 9.43, 22.11], [-0.26, 1.36, 22.17], [1.39, 5.67, 22.34], [-1.37, 2.97, 22.37], [2.49, 7.26, 22.6], [-2.51, 4.54, 22.61], [1.3, 8.51, 24.12], [4.0, 5.99, 24.13], [1.21, 5.63, 24.29], [-1.1, 3.04, 24.31], [1.32, 8.27, 37.67], [2.39, 6.1, 36.12], [1.32, 8.28, 34.35], [2.39, 6.1, 32.66], [1.31, 8.27, 31.0], [2.35, 6.1, 29.41], [1.34, 8.29, 27.68], [1.98, 6.0, 26.26], [-0.84, 1.75, 37.67], [0.23, 10.44, 36.12], [-0.84, 1.75, 34.35], [0.23, 10.45, 32.66], [-0.85, 1.75, 31.0], [0.27, 10.44, 29.42], [-0.89, 1.64, 27.73], [-4.93, 5.12, 26.37], [0.24, 5.01, 37.67], [1.31, 2.83, 36.12], [0.24, 5.01, 34.35], [1.31, 2.84, 32.66], [0.23, 5.01, 31.0], [1.32, 2.84, 29.53], [0.14, 5.03, 27.72], [1.29, 2.79, 26.79], [3.48, 3.92, 37.67], [-0.85, 7.18, 36.12], [3.48, 3.93, 34.35], [-0.85, 7.19, 32.66], [3.47, 3.93, 31.0], [-0.84, 7.23, 29.41], [3.48, 4.03, 27.65], [-0.88, 7.5, 26.35], [-3.0, 6.1, 37.67], [-1.93, 3.92, 36.12], [-3.0, 6.1, 34.35], [-1.93, 3.93, 32.66], [-3.01, 6.1, 31.0], [-1.94, 3.89, 29.41], [-2.89, 6.06, 27.65], [-1.72, 3.59, 26.28]], "largest_force_eV_per_A": 0.049}, "run_times": ["structure search with the learned potential PET-MAD and D3 (136 atoms): 296 s on 16 vCPUs (AMD EPYC).", "r²SCAN+rVV10 potentials and edges of a bulk crystal in our DFT code (24 atoms): 9 s on 16 vCPUs (AMD EPYC).", "HSE06 band edges of a bulk crystal in our DFT code (24 atoms): 19 s on 60 vCPUs (AMD EPYC).", "r²SCAN+rVV10 relaxation of a slab in our DFT code, 5 runs (40 to 136 atoms): 33 to 383 s each on 16 vCPUs (Intel Xeon).", "r²SCAN+rVV10 single point of a slab in our DFT code, 5 runs (40 to 136 atoms): 29 to 387 s each on 16 vCPUs (Intel Xeon)."]}